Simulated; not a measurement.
{"property": "how strain changes a point defect's energies", "host": "β-Ga2O3", "formula": "Ga2O3", "defect": "a vacancy of Ga paired with a vacancy of O", "symbol": "v_Ga–v_O", "method": "Plane-wave PAW DFT, in a supercell of 170 sites with one k-point away from Γ, Gaussian smearing of 0.01 eV and no symmetry, at 0 K and without vibrations, dispersion or spin–orbit coupling. Each charge starts from its own lowest site, structure and spin, which a search of many sites, rebonded shapes and random moves had found in r²SCAN and HSE06, without strain and with an older build. HSE06 relaxed the atoms to 0.005 eV/Å without strain, and to 0.01 at each strain of the series. DD-r²SCAN and r²SCAN each moved the atoms again, without strain. Each method has its own lattice and elastic constants, and its cutoff's middle is 510 eV in HSE06, 570 eV in DD-r²SCAN and 570 eV in r²SCAN. DD-r²SCAN is a dielectric-dependent global hybrid on r²SCAN, whose 26.5% of exact exchange is the inverse of r²SCAN's optical permittivity. G₀W₀ gives only the slope of the host's gap, on r²SCAN's orbitals and lattice and among 4×2×2 k-points, and warned that its gap or screening isn't converged. Each relaxed cell was searched for lower electronic states, with an open shell's net spin held. A strained one starts from the unstrained structure and magnetic order, so another form may come lower under strain. Dipoles come from the stress less the perfect supercell's, averaged over the defect's own symmetry. Charged formation energies have Kumagai and Oba's correction, with r²SCAN's static permittivity and its slope in the strain. Their dipoles take the band edge's own slope, in place of the program's estimated offset.", "known_error": "Against measurements, and as a share of their mean size, HSE06 missed the volumes of 12 dopants in Si, Ge, GaAs and diamond by 20% on average, the pressure shifts of 16 levels in Si, Ge, GaAs and InP by 19%, and the traceless dipoles of 6 defects in Si and diamond by 26%, with every clear sign right. Most of those levels' shifts are largely the band's own. No other host was checked, and so no oxide or nitride.", "definitions": "Strain and stress are positive in tension. The conventional cell's a lies along x and its b in the plane of x and y, and tensors are listed as xx, yy, zz, yz, xz and xy. The elastic dipole is minus the formation energy's slope in the strain, with the atoms' chemical potentials fixed. The relaxation volume is that energy's slope in the pressure, where 1 Å³ is 6.24 meV/GPa. It's the crystal's change of volume at a fixed number of sites. An atom's listed neighbours are only its nearest, and may leave out bonds that are over about a tenth longer. So these volumes and the series leave out the new site that a vacancy's atom may take elsewhere, which its formation volume and enthalpy would include. A charged defect's values depend on where its electrons go, and have the Fermi level tied to the valence band's top unless they name the conduction band. Where a strain splits either edge, dipoles and slopes take its mean, while the series takes the highest valence state and the lowest conduction one. Under biaxial strain the crystal is a film on the named plane with a free face, and under uniaxial stress a bar along the named direction with free sides, both by linear elasticity. The values hold only for the printed form and its copies under the host's symmetry. Any form on an unlike site or along an unlike bond wasn't strained, though it can lie close in energy and have slopes of the other sign.", "notes": ["By the search it can also take the charge +2, at which it wasn't strained.", "All the methods share a supercell and k-point that needn't have the host's symmetry. Where an unpaired electron has nearly equal orbitals to choose from, that can pick one or turn the dipole."], "host_crystal": {"space_group": "C2/m", "a_b_c_Å": {"HSE06": [12.279, 3.042, 5.808], "DD-r²SCAN": [12.163, 3.017, 5.77], "r²SCAN": [12.256, 3.04, 5.809]}, "β_in_HSE06_degrees": 103.8, "volume_per_atom_Å3": {"HSE06": 10.53, "DD-r²SCAN": 10.28, "r²SCAN": 10.51}, "bulk_modulus_GPa": {"HSE06": 181, "DD-r²SCAN": 197, "r²SCAN": 181}, "elastic_constants_in_HSE06_GPa": {"C11": 246, "C12": 127, "C13": 135, "C15": -19, "C22": 357, "C23": 81, "C25": 14, "C33": 358, "C35": 8, "C44": 52, "C46": 18, "C55": 76, "C66": 99}, "band_gap_eV": {"HSE06": 4.19, "DD-r²SCAN": 5.74, "r²SCAN": 3.02}, "gap_under_pressure_meV_per_GPa": {"HSE06": 46.3, "DD-r²SCAN": 44.7, "r²SCAN": 45.0, "G₀W₀": 53.8}, "dipole_to_add_per_unit_charge_for_the_conduction_band_in_HSE06_eV": [8.4, 7.8, 9.0, 0.0, -0.6, 0.0]}, "states": [{"charge": 0, "net_spin_μB": 1, "structure_in_HSE06": {"point_group_within_0.04_Å": "1", "in_words": "One Ga lies between the sites, with 6 O at 1.96 to 2.04 Å. A site of Ga, which in the perfect crystal has 4 neighbours at a mean 1.84 Å, is empty, with 2 O at 1.79 to 1.80 Å and 1 O at 1.97 Å from its middle. A site of O, which in the perfect crystal has 3 neighbours at a mean 1.91 Å, is empty, with 2 Ga at 2.21 to 2.22 Å from its middle. A site of Ga, which in the perfect crystal has 4 neighbours at a mean 1.84 Å, is empty, with 4 O at 1.80 to 1.98 Å from its middle. The largest moments, in μB, are 0.88 on O.", "nearest_atoms_Å": ["Ga -0.30 0.00 -0.87", "O -0.64 1.42 0.46", "O 0.05 -1.43 -2.18", "O -0.64 -1.42 0.45", "O 0.06 1.43 -2.17", "O -1.51 0.03 -4.34", "O 1.73 -0.01 -0.66", "O -2.32 0.00 -1.05", "Ga 0.45 -1.71 3.93", "Ga 0.44 1.71 3.94"]}, "Bader_charges_and_volumes_in_HSE06": "Ga +2.06 e and 6.9 Å³; the perfect host's Ga +2.01 e and 7.7 Å³; the perfect host's O -1.34 e and 12.4 Å³", "elastic_dipole_eV": {"HSE06": [-3.9, -9.2, 1.3, -0.4, -3.6, -0.1], "DD-r²SCAN": [-4.2, -9.7, 0.3, -0.4, -3.3, -0.1], "r²SCAN": [-4.1, -9.5, -0.4, -0.3, -3.6, -0.1]}, "relaxation_volume_Å3": {"HSE06": -3.6, "DD-r²SCAN": -3.8, "r²SCAN": -4.2}, "slopes_of_the_formation_energy": {"meV_per_%_of_biaxial_strain": {"(0 0 1)": {"HSE06": 143, "DD-r²SCAN": 146, "r²SCAN": 139}}, "meV_per_%_of_strain_under_uniaxial_stress": {"[1 0 0]": {"HSE06": 28, "DD-r²SCAN": 26, "r²SCAN": 25}}}}, {"charge": -1, "net_spin_μB": 0, "structure_in_HSE06": {"point_group_within_0.1_Å": "m", "in_words": "One Ga lies between the sites, with 6 O at 1.93 to 2.04 Å. One Ga lies between the sites, with 4 O at 1.86 to 1.93 Å and 2 O at 2.19 to 2.21 Å. A site of Ga, which in the perfect crystal has 4 neighbours at a mean 1.84 Å, is empty, with 4 O at 1.76 to 1.96 Å from its middle. A site of Ga, which in the perfect crystal has 4 neighbours at a mean 1.84 Å, is empty, with 3 O at 1.81 to 1.90 Å from its middle. A site of O, which in the perfect crystal has 3 neighbours at a mean 1.91 Å, is empty, with 2 Ga at 2.20 to 2.23 Å from its middle. In all, the count of empty sites is 4, and that of guests and atoms off their own sites 2.", "nearest_atoms_Å": ["Ga -0.16 -0.01 2.44", "Ga 0.67 0.01 -0.65", "O 0.33 1.38 0.80", "O 0.32 -1.37 0.79", "O -1.84 0.01 1.65", "O 1.02 -1.43 -1.87", "O 1.02 1.46 -1.87", "O 1.71 -0.02 2.90", "O -0.31 -1.51 3.62", "O -0.30 1.51 3.62", "O -1.33 0.01 -0.87", "O 2.69 0.00 -0.39", "Ga -0.04 -1.68 -5.37", "Ga -0.05 1.71 -5.39"]}, "Bader_charges_and_volumes_in_HSE06": "Ga +2.05 e and 6.9 Å³; Ga +2.02 e and 7.0 Å³", "elastic_dipole_eV": {"HSE06": [1.8, -12.5, 6.5, 0.0, -0.2, 0.0], "DD-r²SCAN": [1.4, -13.6, 5.7, 0.0, 0.3, 0.0], "r²SCAN": [1.5, -12.6, 5.1, 0.0, 0.5, 0.0]}, "relaxation_volume_Å3": {"HSE06": -0.9, "DD-r²SCAN": -1.5, "r²SCAN": -1.4}, "relaxation_volume_with_the_Fermi_level_at_the_conduction_band_Å3": {"HSE06": -8.3, "DD-r²SCAN": -8.6, "r²SCAN": -8.6}, "slopes_of_the_formation_energy": {"meV_per_%_of_biaxial_strain": {"(0 0 1)": {"HSE06": 147, "DD-r²SCAN": 158, "r²SCAN": 142}}, "meV_per_%_of_strain_under_uniaxial_stress": {"[1 0 0]": {"HSE06": -34, "DD-r²SCAN": -35, "r²SCAN": -37}}}}], "levels": [{"transition": "(0/-1)", "above_the_valence_band_eV": {"HSE06": 1.88, "DD-r²SCAN": 2.8, "r²SCAN": 1.07}, "growth_of_its_distance_from_the_valence_band_meV_per_GPa": {"HSE06": 17, "DD-r²SCAN": 15, "r²SCAN": 18}, "growth_of_its_distance_from_the_conduction_band_meV_per_GPa": {"HSE06": 29, "DD-r²SCAN": 30, "r²SCAN": 27}}], "agreement_of_the_methods": "Each of the defect's volumes and slopes has 3 methods. Of the 9 that aren't close to zero, they agree on every sign, and their range is a median 10% of the largest size. They agree on the order of the charges' volumes.", "series_in_HSE06": {"hydrostatic_pressure": {"volume_change_%": [-1.5, 0.0, 1.5], "pressure_GPa": [2.8, 0.0, -2.63], "band_gap_eV": [4.316, 4.19, 4.065], "charge_0": {"change_in_formation_energy_meV": [-72, 0, 51], "mean_distance_from_an_empty_site_of_Ga_to_its_neighbours_less_any_that_has_left_its_site_Å": [1.844, 1.861, 1.881], "mean_distance_from_an_empty_site_of_O_to_its_neighbours_less_any_that_has_left_its_site_Å": [2.204, 2.219, 2.234]}, "charge_-1": {"change_in_formation_energy_meV": [-29, 0, 6], "mean_distance_from_an_empty_site_of_Ga_to_its_neighbours_less_any_that_has_left_its_site_Å": [1.825, 1.841, 1.857], "mean_distance_from_an_empty_site_of_O_to_its_neighbours_less_any_that_has_left_its_site_Å": [2.199, 2.214, 2.229]}, "(0/-1)_above_the_valence_band_eV": [1.919, 1.877, 1.831]}, "biaxial_strain_on_(0 0 1)": {"strain_%": [-2.0, -1.0, 0.0, 1.0, 2.0], "stress_GPa": [-7.17, -3.62, 0.0, 3.62, 7.17], "volume_change_per_unit_strain": 1.39, "band_gap_eV": [4.386, 4.293, 4.19, 4.038, 3.861], "rise_of_the_valence_top_beyond_its_mean_slope_meV": [-2, -1, 0, 41, 98], "charge_0": {"change_in_formation_energy_meV": [-316, -152, 0, 133, 242], "mean_distance_from_an_empty_site_of_Ga_to_its_neighbours_less_any_that_has_left_its_site_Å": [1.843, 1.852, 1.861, 1.873, 1.886], "mean_distance_from_an_empty_site_of_O_to_its_neighbours_less_any_that_has_left_its_site_Å": [2.199, 2.209, 2.219, 2.229, 2.239]}, "charge_-1": {"change_in_formation_energy_meV": [-366, -166, 0, 86, 114], "mean_distance_from_an_empty_site_of_Ga_to_its_neighbours_less_any_that_has_left_its_site_Å": [1.825, 1.832, 1.841, 1.852, 1.865], "mean_distance_from_an_empty_site_of_O_to_its_neighbours_less_any_that_has_left_its_site_Å": [2.195, 2.205, 2.214, 2.224, 2.233]}, "(0/-1)_above_the_valence_band_eV": [1.827, 1.862, 1.877, 1.83, 1.748]}, "uniaxial_stress_along_[1 0 0]": {"strain_%": [-1.0, 0.0, 1.0], "stress_GPa": [-1.6, 0.0, 1.59], "volume_change_per_unit_strain": 0.39, "band_gap_eV": [4.221, 4.19, 4.157], "charge_0": {"change_in_formation_energy_meV": [-29, 0, 26], "mean_distance_from_an_empty_site_of_Ga_to_its_neighbours_less_any_that_has_left_its_site_Å": [1.86, 1.861, 1.864], "mean_distance_from_an_empty_site_of_O_to_its_neighbours_less_any_that_has_left_its_site_Å": [2.226, 2.219, 2.212]}, "charge_-1": {"change_in_formation_energy_meV": [31, 0, -41], "mean_distance_from_an_empty_site_of_Ga_to_its_neighbours_less_any_that_has_left_its_site_Å": [1.84, 1.841, 1.843], "mean_distance_from_an_empty_site_of_O_to_its_neighbours_less_any_that_has_left_its_site_Å": [2.222, 2.214, 2.207]}, "(0/-1)_above_the_valence_band_eV": [1.936, 1.877, 1.81]}}, "run_times": ["HSE06 relaxation and search for lower states of the perfect supercell, in the DFT code (170 atoms): 29 s on one H200.", "HSE06 relaxation and search for lower states, in the DFT code, 2 runs (168 atoms): 31 to 40 s each on one H200.", "HSE06 relaxations and searches for lower states under strain of the perfect supercell, in the DFT code, 2 runs (170 atoms): 53 to 57 s each on one H200.", "HSE06 relaxations and searches for lower states under strain of the perfect supercell, in the DFT code (170 atoms): 91 s on one H100.", "HSE06 relaxations and searches for lower states under strain, in the DFT code, 2 runs (168 atoms): 179 to 312 s each on one H200.", "DD-r²SCAN relaxation and search for lower states of the perfect supercell, in the DFT code (170 atoms): 42 s on one H200.", "DD-r²SCAN relaxation and search for lower states, in the DFT code, 2 runs (168 atoms): 37 to 48 s each on one H200.", "r²SCAN relaxation and search for lower states of the perfect supercell, in the DFT code (170 atoms): 139 s on 8 vCPUs (AMD EPYC).", "r²SCAN relaxation and search for lower states, in the DFT code, 2 runs (168 atoms): 154 to 218 s each on 8 vCPUs (AMD EPYC)."]}